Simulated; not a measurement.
{"series": "Adsorption of the radicals CH3, NH2, OH and F on TiN(111), with a full layer of O in the places of the next N", "what_changes": "the element", "about": "These values are gathered from the members' own records, and the series may have further members that aren't given here. A pair of members is compared in the methods that have both. The methods disagree on it if two put it in opposite orders, each by more than any stated margin, and it's otherwise too close to tell if one is within that margin. Signs are counted likewise. A percentage is null where the mean size is within the margin. Agreement between methods doesn't show that they're right.", "quantities": [{"quantity": "adsorption energy, in eV", "methods_and_checks": ["Plane-wave PAW DFT, with one adsorbate in a periodic slab's cell. A learned potential proposed the poses, r²SCAN+rVV10 relaxed the best, and the other functionals took its lowest structure, which they relaxed again on metals and left as it was elsewhere, so another form may be lower in them. Each value is for the lowest structure found in which the adsorbate stays whole, counted from the clean slab and the free adsorbate, and is negative for binding. A member that reacted in every start, or in effect in its lowest structure, is missing. Reactions weren't searched for and no barrier was calculated, so a member with no remark on a lower product may be only metastable too. Members can also differ in their cell, as each one's coverage shows, and unlike surfaces in their slab's thickness and in how fully they're ended."], "members": [{"member": "NH2", "note": "1.1 per nm²; N bonded to the surface's Ti at 1.87 Å, with 3 Ti–N bonds of the slab opened; its class is unchecked against measurements", "r²SCAN+rVV10": -2.83, "rev-vdW-DF2": -2.83, "vdW-DF2": -3.37, "RPBE": -2.74}, {"member": "OH", "note": "1.1 per nm²; O bonded to the surface's Ti at 1.78 Å, with 3 Ti–N bonds of the slab opened; its class is unchecked against measurements", "r²SCAN+rVV10": -3.87, "rev-vdW-DF2": -3.87, "vdW-DF2": -4.42, "RPBE": -3.78}, {"member": "F", "note": "1.1 per nm²; F bonded to the surface's Ti at 1.75 Å, with 3 Ti–N bonds of the slab opened; its class is unchecked against measurements", "r²SCAN+rVV10": -5.09, "rev-vdW-DF2": -5.13, "vdW-DF2": -5.71, "RPBE": -5.07}], "agreement": {"margin": 0.05, "all methods": {"on_each_member's_sign": {"agree": 3, "disagree": 0}, "on_each_pair's_order": {"agree": 3, "disagree": 0}}, "rev-vdW-DF2 against r²SCAN+rVV10": {"on_each_member's_sign": {"agree": 3, "disagree": 0}, "on_each_pair's_order": {"agree": 3, "disagree": 0}, "mean_difference": -0.0133, "mean_absolute_difference_as_percent_of_the_mean_size": 0.3, "mean_absolute_difference_in_changes_between_members_as_percent_of_their_mean_size": 1.8}, "vdW-DF2 against r²SCAN+rVV10": {"on_each_member's_sign": {"agree": 3, "disagree": 0}, "on_each_pair's_order": {"agree": 3, "disagree": 0}, "mean_difference": -0.57, "mean_absolute_difference_as_percent_of_the_mean_size": 14.5, "mean_absolute_difference_in_changes_between_members_as_percent_of_their_mean_size": 3.5}, "RPBE against r²SCAN+rVV10": {"on_each_member's_sign": {"agree": 3, "disagree": 0}, "on_each_pair's_order": {"agree": 3, "disagree": 0}, "mean_difference": 0.0667, "mean_absolute_difference_as_percent_of_the_mean_size": 1.7, "mean_absolute_difference_in_changes_between_members_as_percent_of_their_mean_size": 3.1}}}]}